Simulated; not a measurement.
{"series": "Thermal ALD from Rh(C2H4)2Cp and CH3OH", "what_changes": "the film or its face", "about": "These values are gathered from the members' own records, and the series may have further members that aren't given here. A pair of members is compared in the methods that have both. The methods disagree on it if two put it in opposite orders, each by more than any stated margin, and it's otherwise too close to tell if one is within that margin. Signs are counted likewise. A percentage is null where the mean size is within the margin. Agreement between methods doesn't show that they're right.", "quantities": [{"quantity": "the lowest temperature at which one dose of the precursor by itself leaves a C atom a nm² in broken ligands, in K", "methods_and_checks": ["Our own mean-field simulations of thermal ALD on one face of the film, every 25 °C from 50 to 650 °C, with rate constants from plane-wave DFT: rev-vdW-DF2's structures and vibrations, and each functional's single points. Doses are 10 Pa of the precursor for 2 s and 100 Pa of each co-reactant for 10 s. optB88-vdW is close kin to rev-vdW-DF2, and RPBE has no dispersion, which can give a molecule a false barrier to landing. The model has only the film's own surface and buries free carbon only where a quantity says so, so it can miss the decomposition that ends a real window. It assumes that by-products never return, so that an uphill cycle can run, that a dose of Si or B limits itself, and that just one layer of a compound film can react in a cycle, and mixes freely. It also assumes that H and a co-reactant's own species don't crowd the precursor's, though in DFT's layers they do. Many windows rest on that, so a note gives rev-vdW-DF2's value with shared crowding where it differs. Each cycle has its own list of steps, whose choice can change a carbon-bearing precursor's growth hundreds of times, and decide whether there is any. A full layer can jam, since a step's products need their whole size in it, which can give a false lack of growth. Growth can be very sensitive to those sizes: making one residue 7% smaller cut one cycle's a hundredfold, and giving fragments that differ only in H their own sizes, in place of one, moved some onsets by over 200 K, in several functionals alike. Growth counts as the film's where it's near its composition, the precursor doesn't go on depositing with its residues, and no one foreign solid stays favoured, with over one atom a nm² of its foreign elements on the face, through all the doses (in unlimited growth, the precursor's) of the last cycle, or of most of the last ones where they swing. One usually is after some dose, so a real film may be impure. Growth doesn't count as self-limited where a longer dose of the precursor, or of a co-reactant with Al or Zn, was found to raise the deposit steeply, to several layers. All four functionals put every checked deposition from a halide, a carbonyl or RuO4 too far uphill, by about half of its enthalpy's mean size, so a lack of growth, or etching, may be false even where they agree. This model missed our pass mark against published processes (70% of each outcome right, and temperatures within 50 K, better than guessing their median and 75% in order). So did an earlier version, whose cases guided its changes. It ran at its own doses, on flat faces, and is fitted to no case, but wasn't built blind to any. Growth counted, self-limited or not, at any temperature that the paper tried, unless one foreign solid stayed favoured. The figures are rev-vdW-DF2's. Its new cases are too few for a pass. Of 6 processes that grew the metal, it grew it in 3, but all of those are just old cases with one more dose. In 6 that grew an oxide or a nitride, it grew no metal, but nothing else either. For 7 precursors, its temperatures of decomposition were a mean 219 K from the published ones (42% of the absolute temperature; +162 K with its sign), or 120 K (23%; +40 K) if their carbon can become graphite, against 85 K for guessing their median. Many of the published ones are only upper bounds, and one is disputed. On the old cases, which are no test of the changes, it grew the metal in 19 of the 24 that did (RPBE in 4, and rev-vdW-DF2 in 2 if every adsorbate crowds every other), and wrongly in 3 of the 11 that didn't. It was off by 78 K (16%; +58 K) in 18 lowest reported temperatures of growth, against 47 K for guessing, and by 267 K (50%; +255 K) in 8 of decomposition, or 126 K (24%; +37 K) with graphite, against 86 K. Temperatures outside 50 to 650 °C count as those ends, and without graphite 9 of the 15 precursors didn't decompose below 650 °C. Most of the processes that grew the metal burn the ligands of Ru, Rh or Ir, and none confirms the model's growth from a chloride, or of a silicide or an aluminide. The model also missed our pass mark on published processes for Co, Cu, Ni, Pt, W and four nitrides, with no silicide or aluminide among them. They were listed beforehand, but the model was then changed after runs on closely related cycles, and a few weren't calculated. In rev-vdW-DF2 it grew the metal in 13 of 15 that did (7 if every adsorbate crowds every other, and 4 in RPBE), though two of those were only a Cu precursor's own decomposition. The count stayed at 13 until more of nitrogen's steps were added, which made it 14, but that came after these results had been seen, so the gain is no test. It grew the metal in just 2 of 12 more that had been set aside as poorer tests. It grew a conducting nitride in 2 of 10 that did, and only from 450 °C. Of 28 that gave an oxide, another nitride or nothing, it wrongly grew the conductor in 11 (4 with that crowding), and nothing in 14. With O₂ or O₃ as the only co-reactant, all 12 processes of Co, Cu, Ni and W really gave oxides, but it gave the metal in 7. It was off by a mean 122 K (23% of the absolute temperature; +89 K with its sign) in 11 lowest reported temperatures of growth, most of all on the nitrides, against 79 K for guessing their median. In 11 temperatures of decomposition, many only bounds and none on Cu or Ni, it was off by 264 K (51%; +264 K), or 135 K (26%; +84 K) with graphite, against 66 K. Those figures count as 650 °C the 2 that didn't grow below that, and the 7 that didn't decompose (1 with graphite)."], "members": [{"member": "Rh(100)", "note": "Perhaps lower in rev-vdW-DF2, r²SCAN+rVV10 and optB88-vdW. As the precursor lands, a ligand already lets go of much of its hold on the metal, so its binding includes that, and its first barriers aren't those of the whole molecule. Whether a search finds such a form is partly chance, and can make similar precursors' binding differ by over 2 eV. The precursor's carbon has no sink in the model's main runs, so any that stays shuts the face, and limits the growth by assumption. A lack of deposition by the precursor alone, or a window's upper end, is therefore no sign that it's stable. In the other limit, if its carbon can also become graphite with no barrier, which may be too easy, the precursor alone first goes on depositing at 225 °C in rev-vdW-DF2. Only bare C atoms and chains become graphite, so any other fragments can jam the face, and delay that by over 100 K. Near or below the simulated amounts of C*, DFT's layers rebuild the face or react, so their saturation is unsure, and a real face may go on reacting.", "rev-vdW-DF2": 323.0, "r²SCAN+rVV10": 323.0, "optB88-vdW": 323.0, "RPBE": 373.0}, {"member": "Rh(111)", "note": "None up to 923 K in RPBE. Perhaps lower in rev-vdW-DF2, r²SCAN+rVV10 and optB88-vdW. The precursor's carbon has no sink in the model's main runs, so any that stays shuts the face, and limits the growth by assumption. A lack of deposition by the precursor alone, or a window's upper end, is therefore no sign that it's stable. In the other limit, if its carbon can also become graphite with no barrier, which may be too easy, the precursor alone first goes on depositing at 350 °C in rev-vdW-DF2. Only bare C atoms and chains become graphite, so any other fragments can jam the face, and delay that by over 100 K.", "rev-vdW-DF2": 323.0, "r²SCAN+rVV10": 323.0, "optB88-vdW": 323.0}, {"member": "Rh(211)", "note": "Perhaps lower in rev-vdW-DF2, r²SCAN+rVV10, optB88-vdW and RPBE. In the model all sites are alike, and each fragment and top has the best place that was found, so on this face every site can act as the step's edge, and the terraces have no paths of their own. As the precursor lands, a ligand already lets go of much of its hold on the metal, so its binding includes that, and its first barriers aren't those of the whole molecule. Whether a search finds such a form is partly chance, and can make similar precursors' binding differ by over 2 eV. The precursor's carbon has no sink in the model's main runs, so any that stays shuts the face, and limits the growth by assumption. A lack of deposition by the precursor alone, or a window's upper end, is therefore no sign that it's stable. In the other limit, if its carbon can also become graphite with no barrier, which may be too easy, the precursor alone first goes on depositing at 325 °C in rev-vdW-DF2. Only bare C atoms and chains become graphite, so any other fragments can jam the face, and delay that by over 100 K.", "rev-vdW-DF2": 323.0, "r²SCAN+rVV10": 323.0, "optB88-vdW": 323.0, "RPBE": 323.0}], "agreement": {"margin": 25.0, "all methods but RPBE": {"on_each_member's_sign": {"agree": 3, "disagree": 0}, "on_each_pair's_order": {"agree": 0, "disagree": 0, "too_close_to_tell": 3}}, "all methods": {"on_each_member's_sign": {"agree": 3, "disagree": 0}, "on_each_pair's_order": {"agree": 0, "disagree": 0, "too_close_to_tell": 3}}, "r²SCAN+rVV10 against rev-vdW-DF2": {"on_each_member's_sign": {"agree": 3, "disagree": 0}, "on_each_pair's_order": {"agree": 0, "disagree": 0, "too_close_to_tell": 3}, "mean_difference": 0.0, "mean_absolute_difference_as_percent_of_the_mean_size": 0.0, "mean_absolute_difference_in_changes_between_members_as_percent_of_their_mean_size": null}, "optB88-vdW against rev-vdW-DF2": {"on_each_member's_sign": {"agree": 3, "disagree": 0}, "on_each_pair's_order": {"agree": 0, "disagree": 0, "too_close_to_tell": 3}, "mean_difference": 0.0, "mean_absolute_difference_as_percent_of_the_mean_size": 0.0, "mean_absolute_difference_in_changes_between_members_as_percent_of_their_mean_size": null}, "RPBE against rev-vdW-DF2": {"on_each_member's_sign": {"agree": 2, "disagree": 0}, "on_each_pair's_order": {"agree": 0, "disagree": 0, "too_close_to_tell": 1}, "mean_difference": 25.0, "mean_absolute_difference_as_percent_of_the_mean_size": 7.7, "mean_absolute_difference_in_changes_between_members_as_percent_of_their_mean_size": null}}}, {"quantity": "the lowest temperature at which the precursor by itself goes on depositing if its carbon can also become graphite with no barrier, in K", "methods_and_checks": ["Our own mean-field simulations of thermal ALD on one face of the film, every 25 °C from 50 to 650 °C, with rate constants from plane-wave DFT: rev-vdW-DF2's structures and vibrations, and each functional's single points. Doses are 10 Pa of the precursor for 2 s and 100 Pa of each co-reactant for 10 s. optB88-vdW is close kin to rev-vdW-DF2, and RPBE has no dispersion, which can give a molecule a false barrier to landing. The model has only the film's own surface and buries free carbon only where a quantity says so, so it can miss the decomposition that ends a real window. It assumes that by-products never return, so that an uphill cycle can run, that a dose of Si or B limits itself, and that just one layer of a compound film can react in a cycle, and mixes freely. It also assumes that H and a co-reactant's own species don't crowd the precursor's, though in DFT's layers they do. Many windows rest on that, so a note gives rev-vdW-DF2's value with shared crowding where it differs. Each cycle has its own list of steps, whose choice can change a carbon-bearing precursor's growth hundreds of times, and decide whether there is any. A full layer can jam, since a step's products need their whole size in it, which can give a false lack of growth. Growth can be very sensitive to those sizes: making one residue 7% smaller cut one cycle's a hundredfold, and giving fragments that differ only in H their own sizes, in place of one, moved some onsets by over 200 K, in several functionals alike. Growth counts as the film's where it's near its composition, the precursor doesn't go on depositing with its residues, and no one foreign solid stays favoured, with over one atom a nm² of its foreign elements on the face, through all the doses (in unlimited growth, the precursor's) of the last cycle, or of most of the last ones where they swing. One usually is after some dose, so a real film may be impure. Growth doesn't count as self-limited where a longer dose of the precursor, or of a co-reactant with Al or Zn, was found to raise the deposit steeply, to several layers. All four functionals put every checked deposition from a halide, a carbonyl or RuO4 too far uphill, by about half of its enthalpy's mean size, so a lack of growth, or etching, may be false even where they agree. This model missed our pass mark against published processes (70% of each outcome right, and temperatures within 50 K, better than guessing their median and 75% in order). So did an earlier version, whose cases guided its changes. It ran at its own doses, on flat faces, and is fitted to no case, but wasn't built blind to any. Growth counted, self-limited or not, at any temperature that the paper tried, unless one foreign solid stayed favoured. The figures are rev-vdW-DF2's. Its new cases are too few for a pass. Of 6 processes that grew the metal, it grew it in 3, but all of those are just old cases with one more dose. In 6 that grew an oxide or a nitride, it grew no metal, but nothing else either. For 7 precursors, its temperatures of decomposition were a mean 219 K from the published ones (42% of the absolute temperature; +162 K with its sign), or 120 K (23%; +40 K) if their carbon can become graphite, against 85 K for guessing their median. Many of the published ones are only upper bounds, and one is disputed. On the old cases, which are no test of the changes, it grew the metal in 19 of the 24 that did (RPBE in 4, and rev-vdW-DF2 in 2 if every adsorbate crowds every other), and wrongly in 3 of the 11 that didn't. It was off by 78 K (16%; +58 K) in 18 lowest reported temperatures of growth, against 47 K for guessing, and by 267 K (50%; +255 K) in 8 of decomposition, or 126 K (24%; +37 K) with graphite, against 86 K. Temperatures outside 50 to 650 °C count as those ends, and without graphite 9 of the 15 precursors didn't decompose below 650 °C. Most of the processes that grew the metal burn the ligands of Ru, Rh or Ir, and none confirms the model's growth from a chloride, or of a silicide or an aluminide. The model also missed our pass mark on published processes for Co, Cu, Ni, Pt, W and four nitrides, with no silicide or aluminide among them. They were listed beforehand, but the model was then changed after runs on closely related cycles, and a few weren't calculated. In rev-vdW-DF2 it grew the metal in 13 of 15 that did (7 if every adsorbate crowds every other, and 4 in RPBE), though two of those were only a Cu precursor's own decomposition. The count stayed at 13 until more of nitrogen's steps were added, which made it 14, but that came after these results had been seen, so the gain is no test. It grew the metal in just 2 of 12 more that had been set aside as poorer tests. It grew a conducting nitride in 2 of 10 that did, and only from 450 °C. Of 28 that gave an oxide, another nitride or nothing, it wrongly grew the conductor in 11 (4 with that crowding), and nothing in 14. With O₂ or O₃ as the only co-reactant, all 12 processes of Co, Cu, Ni and W really gave oxides, but it gave the metal in 7. It was off by a mean 122 K (23% of the absolute temperature; +89 K with its sign) in 11 lowest reported temperatures of growth, most of all on the nitrides, against 79 K for guessing their median. In 11 temperatures of decomposition, many only bounds and none on Cu or Ni, it was off by 264 K (51%; +264 K), or 135 K (26%; +84 K) with graphite, against 66 K. Those figures count as 650 °C the 2 that didn't grow below that, and the 7 that didn't decompose (1 with graphite)."], "members": [{"member": "Rh(100)", "note": "With shared crowding, 473 K. As the precursor lands, a ligand already lets go of much of its hold on the metal, so its binding includes that, and its first barriers aren't those of the whole molecule. Whether a search finds such a form is partly chance, and can make similar precursors' binding differ by over 2 eV. The precursor's carbon has no sink in the model's main runs, so any that stays shuts the face, and limits the growth by assumption. A lack of deposition by the precursor alone, or a window's upper end, is therefore no sign that it's stable. In the other limit, if its carbon can also become graphite with no barrier, which may be too easy, the precursor alone first goes on depositing at 225 °C in rev-vdW-DF2. Only bare C atoms and chains become graphite, so any other fragments can jam the face, and delay that by over 100 K. Near or below the simulated amounts of C*, DFT's layers rebuild the face or react, so their saturation is unsure, and a real face may go on reacting.", "rev-vdW-DF2": 498.0, "r²SCAN+rVV10": 523.0, "optB88-vdW": 448.0, "RPBE": 473.0}, {"member": "Rh(111)", "note": "No temperature can be given in RPBE. The precursor's carbon has no sink in the model's main runs, so any that stays shuts the face, and limits the growth by assumption. A lack of deposition by the precursor alone, or a window's upper end, is therefore no sign that it's stable. In the other limit, if its carbon can also become graphite with no barrier, which may be too easy, the precursor alone first goes on depositing at 350 °C in rev-vdW-DF2. Only bare C atoms and chains become graphite, so any other fragments can jam the face, and delay that by over 100 K.", "rev-vdW-DF2": 623.0, "r²SCAN+rVV10": 648.0, "optB88-vdW": 648.0}, {"member": "Rh(211)", "note": "With shared crowding, 473 K. In the model all sites are alike, and each fragment and top has the best place that was found, so on this face every site can act as the step's edge, and the terraces have no paths of their own. As the precursor lands, a ligand already lets go of much of its hold on the metal, so its binding includes that, and its first barriers aren't those of the whole molecule. Whether a search finds such a form is partly chance, and can make similar precursors' binding differ by over 2 eV. The precursor's carbon has no sink in the model's main runs, so any that stays shuts the face, and limits the growth by assumption. A lack of deposition by the precursor alone, or a window's upper end, is therefore no sign that it's stable. In the other limit, if its carbon can also become graphite with no barrier, which may be too easy, the precursor alone first goes on depositing at 325 °C in rev-vdW-DF2. Only bare C atoms and chains become graphite, so any other fragments can jam the face, and delay that by over 100 K.", "rev-vdW-DF2": 598.0, "r²SCAN+rVV10": 648.0, "optB88-vdW": 623.0, "RPBE": 448.0}], "agreement": {"margin": 25.0, "all methods but RPBE": {"on_each_member's_sign": {"agree": 3, "disagree": 0}, "on_each_pair's_order": {"agree": 2, "disagree": 0, "too_close_to_tell": 1}}, "all methods": {"on_each_member's_sign": {"agree": 3, "disagree": 0}, "on_each_pair's_order": {"agree": 1, "disagree": 0, "too_close_to_tell": 2}}, "r²SCAN+rVV10 against rev-vdW-DF2": {"on_each_member's_sign": {"agree": 3, "disagree": 0}, "on_each_pair's_order": {"agree": 2, "disagree": 0, "too_close_to_tell": 1}, "mean_difference": 33.3, "mean_absolute_difference_as_percent_of_the_mean_size": 5.8, "mean_absolute_difference_in_changes_between_members_as_percent_of_their_mean_size": 20.0}, "optB88-vdW against rev-vdW-DF2": {"on_each_member's_sign": {"agree": 3, "disagree": 0}, "on_each_pair's_order": {"agree": 2, "disagree": 0, "too_close_to_tell": 1}, "mean_difference": 0.0, "mean_absolute_difference_as_percent_of_the_mean_size": 5.8, "mean_absolute_difference_in_changes_between_members_as_percent_of_their_mean_size": 60.0}, "RPBE against rev-vdW-DF2": {"on_each_member's_sign": {"agree": 2, "disagree": 0}, "on_each_pair's_order": {"agree": 0, "disagree": 0, "too_close_to_tell": 1}, "mean_difference": -87.5, "mean_absolute_difference_as_percent_of_the_mean_size": 16.0, "mean_absolute_difference_in_changes_between_members_as_percent_of_their_mean_size": 125.0}}}, {"quantity": "the width of the film's window of self-limited growth up to 400 °C, in K (25 for each temperature in it)", "methods_and_checks": ["Our own mean-field simulations of thermal ALD on one face of the film, every 25 °C from 50 to 650 °C, with rate constants from plane-wave DFT: rev-vdW-DF2's structures and vibrations, and each functional's single points. Doses are 10 Pa of the precursor for 2 s and 100 Pa of each co-reactant for 10 s. optB88-vdW is close kin to rev-vdW-DF2, and RPBE has no dispersion, which can give a molecule a false barrier to landing. The model has only the film's own surface and buries free carbon only where a quantity says so, so it can miss the decomposition that ends a real window. It assumes that by-products never return, so that an uphill cycle can run, that a dose of Si or B limits itself, and that just one layer of a compound film can react in a cycle, and mixes freely. It also assumes that H and a co-reactant's own species don't crowd the precursor's, though in DFT's layers they do. Many windows rest on that, so a note gives rev-vdW-DF2's value with shared crowding where it differs. Each cycle has its own list of steps, whose choice can change a carbon-bearing precursor's growth hundreds of times, and decide whether there is any. A full layer can jam, since a step's products need their whole size in it, which can give a false lack of growth. Growth can be very sensitive to those sizes: making one residue 7% smaller cut one cycle's a hundredfold, and giving fragments that differ only in H their own sizes, in place of one, moved some onsets by over 200 K, in several functionals alike. Growth counts as the film's where it's near its composition, the precursor doesn't go on depositing with its residues, and no one foreign solid stays favoured, with over one atom a nm² of its foreign elements on the face, through all the doses (in unlimited growth, the precursor's) of the last cycle, or of most of the last ones where they swing. One usually is after some dose, so a real film may be impure. Growth doesn't count as self-limited where a longer dose of the precursor, or of a co-reactant with Al or Zn, was found to raise the deposit steeply, to several layers. All four functionals put every checked deposition from a halide, a carbonyl or RuO4 too far uphill, by about half of its enthalpy's mean size, so a lack of growth, or etching, may be false even where they agree. This model missed our pass mark against published processes (70% of each outcome right, and temperatures within 50 K, better than guessing their median and 75% in order). So did an earlier version, whose cases guided its changes. It ran at its own doses, on flat faces, and is fitted to no case, but wasn't built blind to any. Growth counted, self-limited or not, at any temperature that the paper tried, unless one foreign solid stayed favoured. The figures are rev-vdW-DF2's. Its new cases are too few for a pass. Of 6 processes that grew the metal, it grew it in 3, but all of those are just old cases with one more dose. In 6 that grew an oxide or a nitride, it grew no metal, but nothing else either. For 7 precursors, its temperatures of decomposition were a mean 219 K from the published ones (42% of the absolute temperature; +162 K with its sign), or 120 K (23%; +40 K) if their carbon can become graphite, against 85 K for guessing their median. Many of the published ones are only upper bounds, and one is disputed. On the old cases, which are no test of the changes, it grew the metal in 19 of the 24 that did (RPBE in 4, and rev-vdW-DF2 in 2 if every adsorbate crowds every other), and wrongly in 3 of the 11 that didn't. It was off by 78 K (16%; +58 K) in 18 lowest reported temperatures of growth, against 47 K for guessing, and by 267 K (50%; +255 K) in 8 of decomposition, or 126 K (24%; +37 K) with graphite, against 86 K. Temperatures outside 50 to 650 °C count as those ends, and without graphite 9 of the 15 precursors didn't decompose below 650 °C. Most of the processes that grew the metal burn the ligands of Ru, Rh or Ir, and none confirms the model's growth from a chloride, or of a silicide or an aluminide. The model also missed our pass mark on published processes for Co, Cu, Ni, Pt, W and four nitrides, with no silicide or aluminide among them. They were listed beforehand, but the model was then changed after runs on closely related cycles, and a few weren't calculated. In rev-vdW-DF2 it grew the metal in 13 of 15 that did (7 if every adsorbate crowds every other, and 4 in RPBE), though two of those were only a Cu precursor's own decomposition. The count stayed at 13 until more of nitrogen's steps were added, which made it 14, but that came after these results had been seen, so the gain is no test. It grew the metal in just 2 of 12 more that had been set aside as poorer tests. It grew a conducting nitride in 2 of 10 that did, and only from 450 °C. Of 28 that gave an oxide, another nitride or nothing, it wrongly grew the conductor in 11 (4 with that crowding), and nothing in 14. With O₂ or O₃ as the only co-reactant, all 12 processes of Co, Cu, Ni and W really gave oxides, but it gave the metal in 7. It was off by a mean 122 K (23% of the absolute temperature; +89 K with its sign) in 11 lowest reported temperatures of growth, most of all on the nitrides, against 79 K for guessing their median. In 11 temperatures of decomposition, many only bounds and none on Cu or Ni, it was off by 264 K (51%; +264 K), or 135 K (26%; +84 K) with graphite, against 66 K. Those figures count as 650 °C the 2 that didn't grow below that, and the 7 that didn't decompose (1 with graphite)."], "members": [{"member": "Rh(100)", "note": "As the precursor lands, a ligand already lets go of much of its hold on the metal, so its binding includes that, and its first barriers aren't those of the whole molecule. Whether a search finds such a form is partly chance, and can make similar precursors' binding differ by over 2 eV. The precursor's carbon has no sink in the model's main runs, so any that stays shuts the face, and limits the growth by assumption. A lack of deposition by the precursor alone, or a window's upper end, is therefore no sign that it's stable. In the other limit, if its carbon can also become graphite with no barrier, which may be too easy, the precursor alone first goes on depositing at 225 °C in rev-vdW-DF2. Only bare C atoms and chains become graphite, so any other fragments can jam the face, and delay that by over 100 K. Near or below the simulated amounts of C*, DFT's layers rebuild the face or react, so their saturation is unsure, and a real face may go on reacting.", "rev-vdW-DF2": 0.0, "r²SCAN+rVV10": 0.0, "optB88-vdW": 0.0, "RPBE": 0.0}, {"member": "Rh(111)", "note": "The precursor's carbon has no sink in the model's main runs, so any that stays shuts the face, and limits the growth by assumption. A lack of deposition by the precursor alone, or a window's upper end, is therefore no sign that it's stable. In the other limit, if its carbon can also become graphite with no barrier, which may be too easy, the precursor alone first goes on depositing at 350 °C in rev-vdW-DF2. Only bare C atoms and chains become graphite, so any other fragments can jam the face, and delay that by over 100 K.", "rev-vdW-DF2": 0.0, "r²SCAN+rVV10": 0.0, "optB88-vdW": 0.0, "RPBE": 0.0}, {"member": "Rh(211)", "note": "In the model all sites are alike, and each fragment and top has the best place that was found, so on this face every site can act as the step's edge, and the terraces have no paths of their own. As the precursor lands, a ligand already lets go of much of its hold on the metal, so its binding includes that, and its first barriers aren't those of the whole molecule. Whether a search finds such a form is partly chance, and can make similar precursors' binding differ by over 2 eV. The precursor's carbon has no sink in the model's main runs, so any that stays shuts the face, and limits the growth by assumption. A lack of deposition by the precursor alone, or a window's upper end, is therefore no sign that it's stable. In the other limit, if its carbon can also become graphite with no barrier, which may be too easy, the precursor alone first goes on depositing at 325 °C in rev-vdW-DF2. Only bare C atoms and chains become graphite, so any other fragments can jam the face, and delay that by over 100 K.", "rev-vdW-DF2": 0.0, "r²SCAN+rVV10": 0.0, "optB88-vdW": 0.0, "RPBE": 0.0}], "agreement": {"margin": 25.0, "all methods but RPBE": {"on_each_member's_sign": {"agree": 0, "disagree": 0, "too_close_to_tell": 3}, "on_each_pair's_order": {"agree": 0, "disagree": 0, "too_close_to_tell": 3}}, "all methods": {"on_each_member's_sign": {"agree": 0, "disagree": 0, "too_close_to_tell": 3}, "on_each_pair's_order": {"agree": 0, "disagree": 0, "too_close_to_tell": 3}}, "r²SCAN+rVV10 against rev-vdW-DF2": {"on_each_member's_sign": {"agree": 0, "disagree": 0, "too_close_to_tell": 3}, "on_each_pair's_order": {"agree": 0, "disagree": 0, "too_close_to_tell": 3}, "mean_difference": 0.0, "mean_absolute_difference_as_percent_of_the_mean_size": null, "mean_absolute_difference_in_changes_between_members_as_percent_of_their_mean_size": null}, "optB88-vdW against rev-vdW-DF2": {"on_each_member's_sign": {"agree": 0, "disagree": 0, "too_close_to_tell": 3}, "on_each_pair's_order": {"agree": 0, "disagree": 0, "too_close_to_tell": 3}, "mean_difference": 0.0, "mean_absolute_difference_as_percent_of_the_mean_size": null, "mean_absolute_difference_in_changes_between_members_as_percent_of_their_mean_size": null}, "RPBE against rev-vdW-DF2": {"on_each_member's_sign": {"agree": 0, "disagree": 0, "too_close_to_tell": 3}, "on_each_pair's_order": {"agree": 0, "disagree": 0, "too_close_to_tell": 3}, "mean_difference": 0.0, "mean_absolute_difference_as_percent_of_the_mean_size": null, "mean_absolute_difference_in_changes_between_members_as_percent_of_their_mean_size": null}}}]}